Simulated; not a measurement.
{"formula": "Zn4P6N12Te", "space_group": "I-43m", "property": "effective masses", "method": {"name": "r²SCAN without spin–orbit coupling or phonons, as the bare bands' conductivity masses, averaged over each edge's carriers at 300 K", "program": "The DFT code and BoltzTraP2 26.3.1", "known_error": "We have no test on bands as narrow as its holes', whose masses depend strongly on the functional, and whose real carriers often hop as small polarons, while in our tests the electrons' masses of 12 semiconductors were 8% off HSE06's."}, "notes": ["The distance to the next band is the least at one k-point, among the states within 0.1 eV of the edge.", "Spin–orbit coupling on its heavy atoms can change the masses markedly.", "Coordinates of k are in the reciprocal axes of the conventional cell.", "The remaining notes are on the crystal's structure and ground state.", "The gap in r²SCAN is typically 20 to 30% too narrow, by our tests.", "With spin–orbit coupling a gap in r²SCAN is usually too narrow, so it needn't be nearer the real one than the gap without."], "values": {"electron_mass_mₑ": 1.1, "electron_density_of_states_mass_mₑ": 2.4, "effective_density_of_conduction_states_at_300_K_per_cm3": 9.1e+19, "conduction_bottom_at": "near k = (0.06, 0.06, 0)", "distance_to_the_next_conduction_band_eV": 0.0, "hole_mass_mₑ": 3.5, "hole_density_of_states_mass_mₑ": 17, "effective_density_of_valence_states_at_300_K_per_cm3": 1.7e+21, "valence_top_at": "N", "distance_to_the_next_valence_band_eV": 0.0}, "structure": {"cell": {"a": 8.3}, "sites": [["Zn", "8c", 0.1804, 0.1804, 0.1804], ["P", "12d", 0.25, 0.5, 0], ["N", "24g", 0.1423, 0.1423, 0.4172], ["Te", "2a", 0, 0, 0]], "relaxed_in": "r²SCAN", "starting_structure": "a guess, made by putting other elements into another crystal's structure, and relaxing or resizing it with learned potentials"}, "ground_state": {"method": "r²SCAN", "program": "dft", "energy_above_hull_meV_per_atom": 0, "magnetic_order": "none"}, "run_times": {"this_property": ["r²SCAN single point with band energies, 2 runs (23 atoms, 32 k-points): 12 s (bands at 2 k-points) and 17 s (bands at 16 k-points) on 4 vCPUs (AMD EPYC).", "r²SCAN single point with band energies, 5 runs (23 atoms, 32 k-points): from 17 s (bands at 77 k-points) to 48 s (bands at 320 k-points) on 16 vCPUs (AMD EPYC), summing to 2.8 min.", "BoltzTraP2, band interpolation and Boltzmann transport (23 atoms, 9 bands, 391 irreducible k-points): 12 s on 4 vCPUs (AMD EPYC).", "Together these used 48 vCPU-minutes."]}}